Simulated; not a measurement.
{"title": "Ordered monolayers of R–SH (R = 11-hydroxyundecyl) on bare Al(111)", "method": "Plane-wave PAW DFT in VASP 6.6.1, at 0 K with no vibrations. rev-vdW-DF2 relaxed the structures, and r²SCAN+rVV10, optB88-vdW and BEEF-vdW are single points on those. The three vdW-DFs use VASP's recommended PAW datasets at 500 eV, and r²SCAN+rVV10 harder ones at 600 eV. The single points have real-space projectors, a dipole correction and on a metal a finer mesh of k-points than the relaxations. Smearing is Gaussian, of 0.15 eV on a metal and otherwise 0.03, and energies are extrapolated to none. At each density, rigid molecules with extended chains were packed from random starts, the learned potential PET-MAD-S with D3 relaxed and varied the best of those, and DFT relaxed the lowest few. The free molecule is the lowest of up to four conformers, with its chain extended.", "known_errors": "This kind of calculation missed our marks against measured monolayers, each of which was compared at its measured density, or else at the one with the lowest energy per molecule. For 33 layers the change of work function was off by 0.5 to 0.6 eV (69 to 87%, by the functional), mostly too negative, which is about as poor as guessing one value. Only 8 of those were measured from a clean face, and there rev-vdW-DF2 was off by 0.4 eV (56%). The tilts of 22 were off by 23° (109%), mostly too large. The thicknesses of 13 were off by 18%, and the densities of 18 by 19%, both mostly too small. The energies are unchecked. A second, harder search of 55 random layers found a packing over 0.1 eV lower for 3 of them, by up to 0.3 eV (16%). It moved their changes of work function, which depend strongly on the packing, by about 0.14 eV (12%) on average, and by up to 1.6 eV. Finer k-points moved 16 layers' energies by at most 0.02 eV (0.3% on average). The layer is a perfect crystal with at most three molecules in its cell, on a flat face. So small a cell can space the heads unevenly, which overstates a layer's crowding. A real layer has disordered chains, domains and pinholes, and may rebuild the face, as thiolates do on Cu, Ag and Au by binding adatoms. The search started from the stated form of the head, with acidic protons free to move, so another form may be lower. No barrier to forming the layer, or to its falling apart, was calculated. The energies leave out the entropy that a gas loses on binding, and any solvent, so they don't by themselves say which density forms. ", "face": {"name": "bare Al(111)", "made": "The slab was cut from the bulk crystal, with 4 atomic layers. The lowest 2 are held at the bulk's places. It keeps the lattice constants of r²SCAN+rVV10, and was relaxed again in each layer's own cell.", "known_error": "This slab is thin: in single points with six more planes, three layers bound 0.05 to 0.14 eV (3 to 4%) more weakly, and their changes of work function were up to 0.1 eV (8%) more negative."}, "molecule": {"formula": "C₁₁H₂₄OS", "smiles": "SCCCCCCCCCCCO", "R": "11-hydroxyundecyl"}, "equation": "R–SH → RS* + ½ H₂", "notation": "* marks what is on the face, and a negative energy is downhill from the clean face and the gas. A tilt is from the face's normal, and the thickness runs from the clean face's highest atom to each molecule's highest, both other than H, and is averaged over the cell's molecules. The change of work function is that of the vacuum level over the face, against that under the slab.", "layers": [{"molecules_per_nm²": 4.84, "area_per_molecule_Å²": 20.7, "molecules_in_the_cell": 1, "k_points": "10×10", "energy_of_the_equation_per_molecule_eV": {"rev-vdW-DF2": -2.09, "r²SCAN+rVV10": -2.02, "optB88-vdW": -2.52, "BEEF-vdW": -1.61}, "energy_per_area_in_rev-vdW-DF2_eV_per_nm²": -10.1, "change_of_work_function_eV": {"rev-vdW-DF2": -0.71, "r²SCAN+rVV10": -0.82, "optB88-vdW": -0.64, "BEEF-vdW": -0.63}, "work_function_of_the_clean_slab_eV": {"rev-vdW-DF2": 4.32, "r²SCAN+rVV10": 4.21, "optB88-vdW": 4.26, "BEEF-vdW": 4.32}, "tilt_of_each_tail_degrees": [35], "thickness_Å": 14.7, "gauche_bonds_within_the_cell's_tails": 0, "each_molecule's_bonds_to_the_face_Å": ["S–Al 2.45, S–Al 2.45"], "packings_relaxed_with_the_potential": 53, "DFT's_other_packings_above_it_eV_per_molecule": [0.01, 0.02]}, {"molecules_per_nm²": 4.15, "area_per_molecule_Å²": 24.1, "molecules_in_the_cell": 2, "k_points": "4×9", "energy_of_the_equation_per_molecule_eV": {"rev-vdW-DF2": -2.16, "r²SCAN+rVV10": -2.09, "optB88-vdW": -2.57, "BEEF-vdW": -1.83}, "energy_per_area_in_rev-vdW-DF2_eV_per_nm²": -9.0, "change_of_work_function_eV": {"rev-vdW-DF2": -0.99, "r²SCAN+rVV10": -1.08, "optB88-vdW": -0.92, "BEEF-vdW": -0.89}, "work_function_of_the_clean_slab_eV": {"rev-vdW-DF2": 4.23, "r²SCAN+rVV10": 4.15, "optB88-vdW": 4.21, "BEEF-vdW": 4.27}, "tilt_of_each_tail_degrees": [42, 43], "thickness_Å": 13.3, "gauche_bonds_within_the_cell's_tails": 0, "each_molecule's_bonds_to_the_face_Å": ["S–Al 2.45, S–Al 2.46", "S–Al 2.42, S–Al 2.53"], "packings_relaxed_with_the_potential": 80, "DFT's_other_packings_above_it_eV_per_molecule": [0.06, 0.11]}, {"molecules_per_nm²": 3.63, "area_per_molecule_Å²": 27.6, "molecules_in_the_cell": 1, "k_points": "8×8", "energy_of_the_equation_per_molecule_eV": {"rev-vdW-DF2": -2.19, "r²SCAN+rVV10": -2.14, "optB88-vdW": -2.58, "BEEF-vdW": -1.9}, "energy_per_area_in_rev-vdW-DF2_eV_per_nm²": -7.9, "change_of_work_function_eV": {"rev-vdW-DF2": -1.29, "r²SCAN+rVV10": -1.36, "optB88-vdW": -1.23, "BEEF-vdW": -1.2}, "work_function_of_the_clean_slab_eV": {"rev-vdW-DF2": 4.27, "r²SCAN+rVV10": 4.17, "optB88-vdW": 4.23, "BEEF-vdW": 4.28}, "tilt_of_each_tail_degrees": [49], "thickness_Å": 12.0, "gauche_bonds_within_the_cell's_tails": 0, "each_molecule's_bonds_to_the_face_Å": ["S–Al 2.43, S–Al 2.46"], "packings_relaxed_with_the_potential": 62, "DFT's_other_packings_above_it_eV_per_molecule": [0.03, 0.04]}], "between_the_densities": {"molecules_per_nm²_with_the_lowest_energy_per_molecule": {"rev-vdW-DF2": 3.63, "r²SCAN+rVV10": 3.63, "optB88-vdW": 3.63, "BEEF-vdW": 3.63}, "one_density_is_within_0.05_eV_of_the_lowest_in_every_method": true, "energy_of_each_added_molecule_eV": {"from 3.63 to 4.15 per nm²": {"rev-vdW-DF2": -2.0, "r²SCAN+rVV10": -1.7, "optB88-vdW": -2.5, "BEEF-vdW": -1.4}, "from 4.15 to 4.84 per nm²": {"rev-vdW-DF2": -1.7, "r²SCAN+rVV10": -1.6, "optB88-vdW": -2.3, "BEEF-vdW": -0.3}}, "note": "An added molecule's energy is a small difference between two layers, which magnifies their errors several times."}, "structure_of_one_layer": {"molecules_per_nm²": 4.84, "cell_Å": [[-4.23, -2.442, 0.0], [0.0, -4.885, 0.0], [0.0, 0.0, 42.0]], "atoms_Å": ["Al -2.82 -3.26 1.00 held", "Al -1.41 -4.07 3.30 held", "Al 0.01 -0.03 5.66", "Al -3.03 -3.35 8.34", "Al -1.41 -0.81 1.00 held", "Al 0.00 -1.63 3.30 held", "Al -2.78 -4.86 5.93", "Al -1.58 -0.96 8.34", "Al 0.00 -3.26 1.00 held", "Al -2.82 -1.63 3.30 held", "Al -1.44 -2.42 5.66", "Al -0.20 -3.37 7.91", "S -2.16 -4.51 10.32", "C -3.41 -5.44 11.31", "C -2.85 -5.87 12.66", "C -3.82 -6.77 13.41", "C -3.30 -7.23 14.78", "C -4.27 -8.16 15.50", "C -3.76 -8.62 16.87", "C -4.73 -9.57 17.58", "C -4.22 -10.04 18.95", "C -5.19 -10.99 19.65", "C -4.68 -11.49 21.00", "C -5.65 -12.46 21.67", "O -5.09 -13.12 22.82", "H -4.30 -4.79 11.42", "H -3.72 -6.32 10.72", "H -2.60 -4.98 13.27", "H -1.90 -6.42 12.49", "H -4.79 -6.25 13.54", "H -4.05 -7.66 12.79", "H -2.33 -7.73 14.65", "H -3.10 -6.34 15.41", "H -4.46 -9.05 14.87", "H -5.24 -7.66 15.62", "H -3.57 -7.74 17.51", "H -2.78 -9.12 16.75", "H -4.92 -10.45 16.94", "H -5.71 -9.07 17.70", "H -3.25 -10.55 18.82", "H -4.03 -9.17 19.60", "H -5.39 -11.86 18.99", "H -6.17 -10.49 19.78", "H -4.50 -10.63 21.68", "H -3.71 -12.01 20.87", "H -5.91 -13.27 20.98", "H -6.59 -11.94 21.94", "H -4.82 -12.43 23.46"]}, "run_times": ["rev-vdW-DF2 relaxation of a molecule in VASP, with the learned potential PET-MAD-S choosing the steps, 4 runs (37 atoms): 345 to 493 s each on 32 vCPUs (AMD EPYC, Intel Xeon).", "single points of a molecule in VASP, in rev-vdW-DF2, optB88-vdW, BEEF-vdW (37 atoms): 361 s on 32 vCPUs (AMD EPYC).", "single points of a molecule in VASP, in r²SCAN+rVV10 (37 atoms): 386 s on 32 vCPUs (Intel Xeon).", "rev-vdW-DF2 relaxation of a molecule in VASP, with the learned potential PET-MAD-S choosing the steps (2 atoms): 160 s on 8 vCPUs (AMD EPYC).", "single points of a molecule in VASP, in rev-vdW-DF2, optB88-vdW, BEEF-vdW (2 atoms): 206 s on 8 vCPUs (AMD EPYC).", "single points of a molecule in VASP, in r²SCAN+rVV10 (2 atoms): 183 s on 8 vCPUs (AMD EPYC).", "search over packings with the learned potential PET-MAD-S and D3, 2 runs (48 to 52 atoms): 167 to 343 s each on 16 vCPUs (AMD EPYC, Intel Xeon).", "rev-vdW-DF2 relaxation in VASP, with the learned potential PET-MAD-S choosing the steps, 11 runs (12 to 48 atoms): 495 to 3,442 s each on 16 vCPUs (AMD EPYC).", "single points in VASP, in rev-vdW-DF2, optB88-vdW, BEEF-vdW, 5 runs (12 to 48 atoms): 534 to 1,332 s each on 16 vCPUs (AMD EPYC).", "single points in VASP, in r²SCAN+rVV10, 6 runs (12 to 100 atoms): 706 to 2,123 s each on 32 vCPUs (AMD EPYC, Intel Xeon).", "single points in VASP, in rev-vdW-DF2, with spin (48 atoms): 580 s on 16 vCPUs (AMD EPYC).", "search over packings with the learned potential PET-MAD-S and D3 (100 atoms): 396 s on 32 vCPUs (Intel Xeon).", "rev-vdW-DF2 relaxation in VASP, with the learned potential PET-MAD-S choosing the steps, 6 runs (52 to 100 atoms): 922 to 3,510 s each on 32 vCPUs (AMD EPYC, Intel Xeon).", "single points in VASP, in rev-vdW-DF2, optB88-vdW, BEEF-vdW, 3 runs (52 to 100 atoms): 821 to 2,656 s each on 32 vCPUs (AMD EPYC, Intel Xeon).", "single points in VASP, in rev-vdW-DF2, with spin, 2 runs (52 to 100 atoms): 816 to 1,005 s each on 32 vCPUs (AMD EPYC)."]}